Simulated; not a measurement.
{"material": "P-3m1 Tm₂O₂S(0001) on R3m InSe(0001)", "family": "junctions of semiconductors and insulators", "design": {"substrate": "InSe R3m", "film": "Tm2O2S", "fit": 1}, "method": "One abrupt interface between two stoichiometric slabs in vacuum, at 0 K, with the film strained to the substrate. Indices are on the axes of each space group's standard setting. Each crystal was relaxed beforehand in r²SCAN+rVV10 in VASP. The learned potential PET-MAD ranked its faces and endings, and with D3 chose the arrangement, and but for magnetic metals and some other magnets set the film's thinning and inner displacements and each slab's far face, which DFT holds as they are. r²SCAN+rVV10 in our DFT code (PAW, 480 eV, dipole correction) relaxed up to 6 Å on each side of the interface, and the same atoms of each slab alone, for up to three pairs of endings. The values are those of the pair with the highest work of separation less the cost of its two cuts, which is the potential's less what the bare slabs gain in DFT. Band edges are those of the unstrained bulk crystals in HSE06, plus any spin–orbit shift from r²SCAN in VASP, lined up by the atoms' potentials in each slab's middle, and followed to the interface along any field there.", "check_against_measurements": {"summary": "The valence offsets were compared with published measurements on 103 pairs, whatever face was measured, and the conduction offsets on 40, many of them derived from measured gaps. They were 0.91 and 0.93 eV off (root mean square). Half of the valence offsets were within 0.38 eV, but 19 missed by over 1 eV, and the worst by 3.9 eV. Sorted afterwards, those with a face that is said to be made neutral by a partly filled plane, or with a warning of a field, did no better than predicting no change, and those with a gap of over 6 eV were about 1.2 eV off. The work and the dipole are unchecked. About a fifth of the library was added after this comparison: most of its magnets, ordered alloys and semimetals, every crystal of over 24 atoms, and those with Pr, Nd or a noble gas.", "properties": {"valence offset": {"bar": "missed, with a mean error in a change of 0.92 eV, against a bar of 0.35 and 1.76 for predicting no change", "least_change_taken_as_resolved": "0.95 eV"}, "conduction offset": {"bar": "missed, with a mean error in a change of 0.70 eV, against a bar of 0.35 and 1.42 for predicting no change", "least_change_taken_as_resolved": "0.95 eV"}}}, "known_limit": "Where our DFT code holds a lanthanide's 4f shell in the core, it uses pslibrary's PAW files with an added f projector. That projector was set by agreement with VASP, so a repeat in VASP isn't wholly independent. Our DFT code often warns that a k-mesh, which is shifted off Γ, lacks the crystal's symmetry. For 107 bulk crystals with that warning, the HSE06 gaps were within 0.1 eV of VASP's. Its effect on the slabs is untested.", "warnings": ["The 4f electrons of Tm are held in the core, as for a trivalent atom, by pslibrary's PAW files with an added f projector that was set by agreement with VASP.", "Nothing tests whether the two crystals would react, or whether this interface could be grown. Other faces, endings or oxygen contents can give very different values."], "caution": "Some of these results are doubtful; see the notes after them.", "substrate": {"formula": "InSe", "space_group": "R3m", "lattice_lengths_A": [4.022, 4.022, 25.297], "face": "(0001)", "cells_in_the_ending": 1, "outer_planes_before_relaxing": "Se, In at 1.3 Å", "hse06_gap_eV": 1.12, "r2scan_rvv10_gap_without_spin_orbit_coupling_eV": 0.8, "spin_orbit_coupling_included": true, "bare_ionisation_energy_eV": 5.68, "bare_electron_affinity_eV": 4.55}, "film": {"formula": "Tm2O2S", "space_group": "P-3m1", "lattice_lengths_A": [3.705, 3.705, 6.474], "face": "(0001)", "cells_in_the_ending": 1, "outer_planes_before_relaxing": "O, Tm at 0.6 Å, S at 2.4 Å", "note": "The lattice lengths are the unstrained crystal's, and the bare levels the strained film's.", "hse06_gap_eV": 4.13, "r2scan_rvv10_gap_without_spin_orbit_coupling_eV": 3.45, "spin_orbit_coupling_included": true, "bare_ionisation_energy_eV": 6.13, "bare_electron_affinity_eV": 2.0}, "fit": "9 cells of Tm₂O₂S(0001) on 7 of InSe(0001), with [2-1-10] along [41-50], in 98.1 Å² and 219 atoms; the film is strained by −4.3% and −4.3% in the plane and +3.5% along its normal", "values": {"valence_offset_eV": -0.45, "conduction_offset_eV": 2.56, "work_of_separation_J_per_m2": 0.28, "shortest_distance_across_A": 3.17, "interface_dipole_eV": 0.01, "alignment": "straddling (type I), with the lower conduction edge in InSe and the higher valence edge in InSe"}, "standard_errors": {}, "definitions": {"valence_offset_eV": "The film's valence edge less the substrate's.", "conduction_offset_eV": "The film's conduction edge less the substrate's.", "work_of_separation_J_per_m2": "The energy to part the interface into two relaxed slabs, with the film still strained.", "shortest_distance_across_A": "The shortest distance between an atom of the substrate and one of the film.", "interface_dipole_eV": "How far joining raises the film's levels against the substrate's, from where a common vacuum level puts them."}, "search": ["the learned potential PET-MAD, with D3's dispersion, relaxed 32 placings, and has a work of separation of 0.37 J/m² for this one", "InSe ends, before relaxing and in one cell of its face, in Se, In at 1.3 Å", "Tm₂O₂S ends, before relaxing and in one cell of its face, in O, Tm at 0.6 Å, S at 2.4 Å", "the potential has no spin, and was given Y in place of Tm"], "other_endings": [], "bonding": "shortest distance across 3.17 Å (O–Se, the film's atom first); contacts within 1.17 times their covalent radii and 0.7 Å of both atoms' shortest: none", "structure": {"cell_A": [[-2.011, 10.449, 0.0], [-8.044, -6.966, 0.0], [0.0, 0.0, 57.6]], "symbols": "Se In In Se Se In In Se Se In In Se Se In In Se Se In In Se Se In In Se Se In In Se Se In In Se Se In In Se Se In In Se Se In In Se Se In In Se Se In In Se Se In In Se Se In In Se Se In In Se Se In In Se Se In In Se Se In In Se Se In In Se Se In In Se O Tm S Tm O O Tm S Tm O O Tm S Tm O O Tm S Tm O O Tm S Tm O O Tm S Tm O O Tm S Tm O O Tm S Tm O O Tm S Tm O O Tm S Tm O O Tm S Tm O O Tm S Tm O O Tm S Tm O O Tm S Tm O O Tm S Tm O O Tm S Tm O O Tm S Tm O O Tm S Tm O O Tm S Tm O O Tm S Tm O O Tm S Tm O O Tm S Tm O O Tm S Tm O O Tm S Tm O O Tm S Tm O O Tm S Tm O O Tm S Tm O", "substrate_atoms": 84, "positions_from_the_learned_potential_A": [[-4.02, 0.01, 6.77], [-6.03, -1.15, 8.04], [-6.03, -1.16, 10.83], [-4.02, 6.97, 12.1], [-6.03, -1.16, 15.21], [-4.02, -2.32, 16.48], [-4.02, -2.32, 19.27], [-6.03, -1.16, 20.54], [-4.02, -2.32, 23.64], [-6.04, -3.48, 24.91], [-8.04, -0.02, 27.7], [-4.0, -2.34, 28.94], [-6.03, 3.49, 6.77], [-8.04, 2.33, 8.04], [-8.04, 2.32, 10.83], [-4.02, 0.0, 12.1], [-8.04, 2.32, 15.21], [-6.03, 1.16, 16.48], [-6.03, 1.16, 19.27], [-8.04, 2.32, 20.54], [-6.03, 1.16, 23.64], [-8.05, -0.0, 24.91], [-10.05, 3.48, 27.71], [-6.05, 1.14, 28.97], [-2.01, 3.49, 6.77], [-4.02, 2.33, 8.04], [-4.02, 2.32, 10.83], [-0.0, 0.0, 12.1], [-4.02, 2.32, 15.21], [-2.01, 1.16, 16.48], [-2.01, 1.16, 19.27], [-4.02, 2.32, 20.54], [-2.01, 1.16, 23.64], [-4.02, 0.0, 24.9], [-6.03, 3.48, 27.72], [-2.03, 1.17, 28.95], [-4.02, 6.97, 6.77], [-6.03, 5.81, 8.04], [-6.03, 5.81, 10.83], [-2.01, 3.48, 12.1], [-6.03, 5.81, 15.21], [-4.02, 4.64, 16.48], [-4.02, 4.64, 19.27], [-6.03, 5.81, 20.54], [-4.02, 4.64, 23.64], [-6.03, 3.48, 24.91], [-6.04, -3.51, 27.7], [-4.02, 4.65, 28.99], [-6.03, -3.48, 6.77], [-8.04, -4.64, 8.04], [-8.04, -4.64, 10.83], [-6.03, 3.48, 12.1], [-8.04, -4.64, 15.21], [-8.04, 4.64, 16.48], [-8.04, 4.64, 19.27], [-8.04, -4.64, 20.54], [-8.04, 4.64, 23.64], [-0.0, 0.0, 24.91], [-2.02, 3.49, 27.69], [-8.04, 4.64, 29.0], [-8.04, 0.01, 6.77], [-2.01, 5.81, 8.04], [-2.01, 5.81, 10.83], [-6.03, -3.48, 12.1], [-2.01, 5.81, 15.21], [-8.04, -2.32, 16.48], [-8.04, -2.32, 19.27], [-2.01, 5.81, 20.54], [-8.04, -2.32, 23.64], [-2.01, 3.49, 24.91], [-4.0, 6.95, 27.69], [-8.05, -2.34, 28.98], [-8.04, -6.96, 6.77], [-2.01, -1.15, 8.04], [-2.01, -1.16, 10.83], [-8.04, 0.0, 12.1], [-2.01, -1.16, 15.21], [-2.01, 8.13, 16.48], [-2.01, 8.13, 19.27], [-2.01, -1.16, 20.54], [-2.01, 8.13, 23.64], [-4.02, 6.97, 24.9], [-4.03, -0.01, 27.68], [-1.99, 8.12, 28.98], [-3.7, 5.51, 50.83], [-2.36, 3.96, 50.13], [-4.37, 3.58, 48.2], [-3.7, 5.51, 46.28], [-2.36, 3.96, 45.59], [-3.7, 5.51, 43.92], [-2.36, 3.96, 43.29], [-4.37, 3.58, 41.4], [-3.7, 5.51, 39.52], [-2.36, 3.96, 38.89], [-3.7, 5.51, 37.13], [-2.36, 3.97, 36.46], [-4.37, 3.58, 34.53], [-3.71, 5.49, 32.59], [-2.35, 3.95, 31.9], [-2.36, -1.45, 50.83], [-3.03, 7.45, 50.13], [-5.04, 7.06, 48.2], [-2.36, -1.45, 46.28], [-3.03, 7.45, 45.59], [-2.36, -1.45, 43.92], [-3.03, 7.45, 43.29], [-5.04, 7.06, 41.4], [-2.36, -1.45, 39.52], [-3.03, 7.45, 38.89], [-2.36, -1.45, 37.13], [-3.03, 7.45, 36.46], [-5.04, 7.05, 34.55], [-2.37, -1.46, 32.66], [-3.07, 7.43, 31.93], [-3.03, 2.03, 50.83], [-1.69, 0.48, 50.13], [-3.7, 0.09, 48.2], [-3.03, 2.03, 46.28], [-1.69, 0.48, 45.59], [-3.03, 2.03, 43.92], [-1.69, 0.48, 43.29], [-3.7, 0.09, 41.4], [-3.03, 2.03, 39.52], [-1.69, 0.48, 38.89], [-3.03, 2.03, 37.13], [-1.69, 0.48, 36.47], [-3.7, 0.1, 34.55], [-3.01, 2.02, 32.62], [-1.67, 0.45, 31.97], [-9.06, 0.87, 50.83], [-7.72, -0.68, 50.13], [-1.69, 5.9, 48.2], [-9.07, 0.87, 46.28], [-7.72, -0.68, 45.59], [-9.06, 0.87, 43.92], [-7.72, -0.68, 43.29], [-1.69, 5.9, 41.4], [-9.06, 0.87, 39.52], [-7.72, -0.68, 38.89], [-9.06, 0.87, 37.13], [-7.73, -0.68, 36.46], [-1.69, 5.89, 34.52], [-9.08, 0.87, 32.59], [-7.72, -0.65, 31.9], [-7.72, -6.1, 50.83], [-8.39, 2.8, 50.13], [-2.36, 9.38, 48.2], [-7.72, -6.1, 46.28], [-8.39, 2.8, 45.59], [-7.72, -6.1, 43.92], [-8.39, 2.8, 43.29], [-2.36, 9.38, 41.4], [-7.72, -6.1, 39.52], [-8.39, 2.8, 38.89], [-7.72, -6.1, 37.13], [-8.39, 2.8, 36.47], [-2.35, 9.38, 34.54], [-7.71, -6.1, 32.63], [-8.39, 2.8, 31.91], [-8.39, -2.61, 50.83], [-7.05, -4.16, 50.13], [-1.02, 2.42, 48.2], [-8.4, -2.62, 46.28], [-7.05, -4.16, 45.59], [-8.39, -2.62, 43.92], [-7.05, -4.16, 43.29], [-1.02, 2.42, 41.4], [-8.39, -2.61, 39.52], [-7.05, -4.16, 38.89], [-8.39, -2.61, 37.13], [-7.05, -4.16, 36.47], [-1.01, 2.43, 34.53], [-8.38, -2.6, 32.55], [-7.04, -4.17, 31.91], [-6.38, 3.19, 50.83], [-5.04, 1.64, 50.13], [-7.05, 1.26, 48.2], [-6.38, 3.19, 46.28], [-5.04, 1.64, 45.59], [-6.38, 3.19, 43.92], [-5.04, 1.64, 43.29], [-7.05, 1.25, 41.4], [-6.38, 3.19, 39.52], [-5.04, 1.64, 38.89], [-6.38, 3.19, 37.13], [-5.04, 1.64, 36.47], [-7.06, 1.26, 34.54], [-6.38, 3.19, 32.61], [-5.01, 1.66, 31.94], [-5.04, -3.78, 50.83], [-5.71, 5.13, 50.13], [-7.72, 4.74, 48.2], [-5.04, -3.78, 46.28], [-5.71, 5.13, 45.59], [-5.04, -3.78, 43.92], [-5.71, 5.12, 43.29], [-7.72, 4.74, 41.4], [-5.04, -3.78, 39.52], [-5.71, 5.13, 38.89], [-5.04, -3.78, 37.13], [-5.71, 5.12, 36.47], [-7.72, 4.74, 34.54], [-5.04, -3.77, 32.63], [-5.73, 5.13, 31.92], [-5.71, -0.29, 50.83], [-4.37, -1.84, 50.13], [-6.38, -2.23, 48.2], [-5.71, -0.29, 46.28], [-4.37, -1.84, 45.59], [-5.71, -0.29, 43.92], [-4.37, -1.84, 43.29], [-6.38, -2.23, 41.4], [-5.71, -0.29, 39.52], [-4.37, -1.84, 38.89], [-5.72, -0.29, 37.13], [-4.37, -1.84, 36.47], [-6.39, -2.22, 34.53], [-5.72, -0.27, 32.64], [-4.39, -1.82, 31.97]], "relaxed_positions_A": [[-4.02, 0.01, 6.77], [-6.03, -1.15, 8.04], [-6.03, -1.16, 10.83], [-4.02, 6.97, 12.1], [-6.03, -1.16, 15.21], [-4.02, -2.32, 16.48], [-4.02, -2.32, 19.27], [-6.03, -1.16, 20.54], [-4.02, -2.32, 23.64], [-6.04, -3.48, 24.91], [-8.05, -0.01, 27.7], [-4.01, -2.34, 28.94], [-6.03, 3.49, 6.77], [-8.04, 2.33, 8.04], [-8.04, 2.32, 10.83], [-4.02, 0.0, 12.1], [-8.04, 2.32, 15.21], [-6.03, 1.16, 16.48], [-6.03, 1.16, 19.27], [-8.04, 2.32, 20.54], [-6.03, 1.16, 23.64], [-8.05, -0.0, 24.91], [-10.05, 3.49, 27.7], [-6.05, 1.14, 28.96], [-2.01, 3.49, 6.77], [-4.02, 2.33, 8.04], [-4.02, 2.32, 10.83], [0.0, 0.0, 12.1], [-4.02, 2.32, 15.21], [-2.01, 1.16, 16.48], [-2.01, 1.16, 19.27], [-4.02, 2.32, 20.54], [-2.01, 1.16, 23.64], [-4.02, 0.0, 24.9], [-6.04, 3.48, 27.71], [-2.03, 1.17, 28.94], [-4.02, 6.97, 6.77], [-6.03, 5.81, 8.04], [-6.03, 5.81, 10.83], [-2.01, 3.48, 12.1], [-6.03, 5.81, 15.21], [-4.02, 4.64, 16.48], [-4.02, 4.64, 19.27], [-6.03, 5.81, 20.54], [-4.02, 4.64, 23.64], [-6.03, 3.48, 24.91], [-6.04, -3.5, 27.7], [-4.02, 4.65, 28.98], [-6.03, -3.48, 6.77], [-8.04, -4.64, 8.04], [-8.04, -4.64, 10.83], [-6.03, 3.48, 12.1], [-8.04, -4.64, 15.21], [-8.04, 4.64, 16.48], [-8.04, 4.64, 19.27], [-8.04, -4.64, 20.54], [-8.04, 4.64, 23.64], [0.0, 0.0, 24.91], [-2.02, 3.49, 27.69], [-8.04, 4.64, 28.99], [-8.04, 0.01, 6.77], [-2.01, 5.81, 8.04], [-2.01, 5.81, 10.83], [-6.03, -3.48, 12.1], [-2.01, 5.81, 15.21], [-8.04, -2.32, 16.48], [-8.04, -2.32, 19.27], [-2.01, 5.81, 20.54], [-8.04, -2.32, 23.64], [-2.01, 3.49, 24.91], [-4.01, 6.96, 27.69], [-8.05, -2.33, 28.98], [-8.04, -6.96, 6.77], [-2.01, -1.15, 8.04], [-2.01, -1.16, 10.83], [-8.04, 0.0, 12.1], [-2.01, -1.16, 15.21], [-2.01, 8.13, 16.48], [-2.01, 8.13, 19.27], [-2.01, -1.16, 20.54], [-2.01, 8.13, 23.64], [-4.02, 6.96, 24.91], [-4.03, -0.0, 27.68], [-2.0, 8.13, 28.96], [-3.7, 5.51, 50.66], [-2.36, 3.97, 49.96], [-4.37, 3.58, 48.03], [-3.7, 5.51, 46.11], [-2.36, 3.97, 45.42], [-3.7, 5.51, 43.75], [-2.36, 3.96, 43.12], [-4.37, 3.58, 41.23], [-3.7, 5.51, 39.35], [-2.36, 3.97, 38.72], [-3.7, 5.51, 37.03], [-2.36, 3.97, 36.41], [-4.37, 3.58, 34.53], [-3.71, 5.5, 32.64], [-2.35, 3.95, 31.98], [-2.36, -1.45, 50.66], [-3.03, 7.45, 49.96], [-5.04, 7.06, 48.03], [-2.36, -1.45, 46.11], [-3.03, 7.45, 45.42], [-2.36, -1.45, 43.75], [-3.03, 7.45, 43.12], [-5.04, 7.06, 41.23], [-2.36, -1.45, 39.35], [-3.03, 7.45, 38.72], [-2.36, -1.45, 37.03], [-3.03, 7.45, 36.41], [-5.04, 7.05, 34.54], [-2.37, -1.46, 32.69], [-3.06, 7.44, 32.01], [-3.03, 2.03, 50.66], [-1.69, 0.48, 49.96], [-3.7, 0.1, 48.03], [-3.03, 2.03, 46.11], [-1.69, 0.48, 45.42], [-3.03, 2.03, 43.75], [-1.69, 0.48, 43.12], [-3.7, 0.09, 41.23], [-3.03, 2.03, 39.35], [-1.69, 0.48, 38.72], [-3.03, 2.03, 37.03], [-1.69, 0.48, 36.41], [-3.7, 0.1, 34.55], [-3.01, 2.03, 32.66], [-1.68, 0.46, 32.03], [-9.06, 0.87, 50.66], [-7.72, -0.68, 49.96], [-1.69, 5.9, 48.03], [-9.06, 0.87, 46.11], [-7.72, -0.68, 45.42], [-9.06, 0.87, 43.75], [-7.72, -0.68, 43.12], [-1.69, 5.9, 41.23], [-9.06, 0.87, 39.35], [-7.72, -0.68, 38.72], [-9.06, 0.87, 37.03], [-7.72, -0.68, 36.41], [-1.69, 5.9, 34.52], [-9.08, 0.87, 32.64], [-7.72, -0.66, 31.99], [-7.72, -6.1, 50.66], [-8.39, 2.8, 49.96], [-2.36, 9.38, 48.03], [-7.72, -6.1, 46.11], [-8.39, 2.8, 45.42], [-7.72, -6.1, 43.75], [-8.39, 2.8, 43.12], [-2.36, 9.38, 41.23], [-7.72, -6.1, 39.35], [-8.39, 2.8, 38.72], [-7.72, -6.1, 37.03], [-8.39, 2.8, 36.42], [-2.35, 9.38, 34.54], [-7.71, -6.1, 32.66], [-8.39, 2.8, 32.0], [-8.39, -2.61, 50.66], [-7.05, -4.16, 49.96], [-1.02, 2.42, 48.03], [-8.39, -2.61, 46.11], [-7.05, -4.16, 45.42], [-8.39, -2.61, 43.75], [-7.05, -4.16, 43.12], [-1.02, 2.42, 41.23], [-8.39, -2.61, 39.35], [-7.05, -4.16, 38.72], [-8.39, -2.61, 37.03], [-7.05, -4.16, 36.41], [-1.01, 2.42, 34.53], [-8.39, -2.61, 32.61], [-7.05, -4.17, 31.99], [-6.38, 3.19, 50.66], [-5.04, 1.64, 49.96], [-7.05, 1.26, 48.03], [-6.38, 3.19, 46.11], [-5.04, 1.64, 45.42], [-6.38, 3.19, 43.75], [-5.04, 1.64, 43.12], [-7.05, 1.26, 41.23], [-6.38, 3.19, 39.35], [-5.04, 1.64, 38.72], [-6.38, 3.19, 37.03], [-5.04, 1.64, 36.41], [-7.06, 1.26, 34.53], [-6.38, 3.19, 32.66], [-5.02, 1.66, 32.02], [-5.04, -3.77, 50.66], [-5.71, 5.13, 49.96], [-7.72, 4.74, 48.03], [-5.04, -3.78, 46.11], [-5.71, 5.13, 45.42], [-5.04, -3.78, 43.75], [-5.71, 5.13, 43.12], [-7.72, 4.74, 41.23], [-5.04, -3.77, 39.35], [-5.71, 5.13, 38.72], [-5.04, -3.78, 37.03], [-5.71, 5.13, 36.42], [-7.72, 4.74, 34.53], [-5.05, -3.77, 32.67], [-5.73, 5.13, 32.0], [-5.71, -0.29, 50.66], [-4.37, -1.84, 49.96], [-6.38, -2.23, 48.03], [-5.71, -0.29, 46.11], [-4.37, -1.84, 45.42], [-5.71, -0.29, 43.75], [-4.37, -1.84, 43.12], [-6.38, -2.23, 41.23], [-5.71, -0.29, 39.35], [-4.37, -1.84, 38.72], [-5.71, -0.29, 37.03], [-4.37, -1.84, 36.41], [-6.39, -2.22, 34.53], [-5.72, -0.27, 32.67], [-4.38, -1.82, 32.04]], "largest_force_eV_per_A": 0.015}, "notes_on_the_results": {"warnings": ["The slab of Tm₂O₂S carries a field, by which its levels are put 0.17 eV higher at the interface than in its middle. The values are less sure for that.", "In the slab of Tm₂O₂S, the elements' potentials have shifted from the bulk's by amounts that differ by 0.44 eV, and their mean places its edges."]}, "run_times": ["structure search with the learned potential PET-MAD and D3 (219 atoms): 251 s on 16 vCPUs (AMD EPYC).", "r²SCAN+rVV10 potentials and edges of a bulk crystal in our DFT code, 2 runs (4 to 5 atoms): 8 s each on 16 vCPUs (Intel Xeon).", "HSE06 band edges of a bulk crystal in our DFT code (4 atoms): 13 s on 16 vCPUs (AMD EPYC).", "HSE06 band edges of a bulk crystal in our DFT code (5 atoms): 21 s on 16 vCPUs (AMD EPYC).", "r²SCAN+rVV10 relaxation of a slab in our DFT code, 3 runs (84 to 219 atoms): 62 to 977 s each on 16 vCPUs (AMD EPYC, Intel Xeon).", "r²SCAN+rVV10 single point of a slab in our DFT code, 3 runs (84 to 219 atoms): 57 to 287 s each on 16 vCPUs (AMD EPYC)."]}